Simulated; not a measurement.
{"property": "nucleation of a metal on a surface: a small cluster, flat against heaped", "metal": "Ag", "atoms": 5, "substrate": "bare WC(0001), ending in W", "series": ["Ag clusters on bare WC(0001), ending in W, by the number of atoms", "Clusters of 5 atoms on bare WC(0001), ending in W, by the metal", "Clusters of 5 Ag atoms, by the substrate"], "slab": "The slab was cut from the bulk crystal, with 7 atomic layers, and W outermost on both sides. The lowest 3 are held at the bulk's places. Its cell has 84 atoms.", "method": "Plane-wave PAW DFT, with a dipole correction, a 3×3 k-mesh and 0.15 eV of Gaussian smearing, from which the energies are extrapolated to none. r²SCAN+rVV10 (cutoff 450 eV) chose the structures. RPBE (420 eV) and PBEsol (420 eV) relaxed those again wherever they give a value, with no wider search. All are on r²SCAN+rVV10's lattice. In the DFT code each final energy had a search for lower electronic states with collinear spins, which doesn't try every magnetic order. There is no spin–orbit, zero-point or thermal term, and no vibrations were calculated. The free atom is in each method's lowest state, which needn't be the real atom's.", "search": "The learned potentials PET-MAD-S v1.6.0 and PET-OMat-S v1.0.0 (with D3) and a third one relaxed 470 random, grown and altered starts, and any that split or came within 4.3 Å of its periodic image was dropped. r²SCAN+rVV10 at 450 eV on a 2×2 k-mesh shifted off Γ began to relax 20 of their low structures, and went on with 5, of which 3 had the full settings. A potential also chose some of the relaxations' steps, but every structure here ends on DFT's own forces (at most 0.06 eV/Å, or 0.08 in the other relaxed methods).", "definitions": "A cluster is heaped if an atom sits on top of others, or stands over 1.2 Å above one and clearly further from the slab, so an upright one counts. Any other is called flat, and can be tilted, puckered or even three-dimensional. Either may be a saddle. One under which a bond of the slab has parted counts apart, as reacted. Reactions, alloying and defects weren't searched for. But for their difference, the energies are of the lower of flat and heaped, and a positive binding is a gain.", "known_errors": "This method missed our own marks against measurements. In r²SCAN+rVV10, dimers' binding on metals had a median error of 47% (0.09 eV; always guessing the measured median gives 34%), too strong in 6 of 14, with the right sign in 10 of 11 changes over 0.1 eV. Lone atoms' binding, nearly all on metals, had a median error of 26% (0.53 eV; always guessing the measured median gives 15%), too strong in 21 of 26, with the right sign in 48 of 62 changes over 0.1 eV. Whether the flat cluster of six is the lower gave the observed wetting in 50 of 59 pairs, and wrongly said 'wets' in 9 and 'does not wet' in 0, while guessing that metals alone are wetted gets 50. No nitride, silica or passivated face was among these. A search of twice the effort from another seed, on 25 random pairs of this sort, ended over 0.1 eV lower for 8 of 129 structures and as much higher for 1 (by at most 1.2 eV, or 11% of that one's binding against free atoms). It found 6 forms that the first hadn't, and missed 3. With a denser mesh (and a metal one layer thicker) or a wider sheet, the binding per atom of 12 clusters of four against free atoms moved by at most 0.09 eV (2%). Heaped less flat moved by at most 0.11 eV (10% of its mean size), but for one case whose new search missed the lowest heap, by 2.0 eV.", "doubts": ["Some of these results are doubtful; see the notes after them."], "energies_eV": {"heaped less flat, for the whole cluster (positive if flat is lower)": {"r²SCAN+rVV10": 0.66, "RPBE": 0.37, "PBEsol": 0.71}, "binding per atom, against lone adatoms": {"r²SCAN+rVV10": 0.04, "RPBE": -0.01, "PBEsol": 0.12}, "binding of the last atom, against a lone adatom": {"r²SCAN+rVV10": 0.12, "RPBE": 0.04, "PBEsol": 0.24}, "energy per atom over the bulk metal": {"r²SCAN+rVV10": 0.02, "RPBE": -0.15, "PBEsol": -0.06}, "binding per atom, against free atoms": {"r²SCAN+rVV10": 3.15, "RPBE": 2.17, "PBEsol": 3.15}, "binding against two clusters, of 3 and 2 atoms": {"r²SCAN+rVV10": 0.36, "RPBE": 0.18, "PBEsol": 0.47}}, "agreement_on_the_sign": {"heaped less flat, for the whole cluster (positive if flat is lower)": "all 3 methods agree", "binding per atom, against lone adatoms": "too close to tell, as a value is within 0.04 eV of zero"}, "structures_in_r²SCAN+rVV10": {"surface_cell_ang": [[10.07, 0.0], [-5.04, 8.72]], "flat": {"shape": "planar", "raised_atoms": 0, "distances_between_neighbours_ang": [2.83, 2.83, 2.84, 2.84, 2.85, 2.85, 2.9], "each_atom's_nearest_in_the_slab_ang": ["W 2.74, W 2.87, W 2.88", "W 2.76, W 2.85, W 2.86", "W 2.84, W 2.84, W 2.94", "W 2.76, W 2.85, W 2.86", "W 2.74, W 2.87, W 2.88"], "heights_over_the_clean_slab's_highest_atom_but_H_ang": [2.28, 2.26, 2.34, 2.26, 2.28], "largest_move_of_a_slab_atom_but_H_ang": 0.07, "bader_charge_e": -1.15, "atoms'_Hirshfeld_moments_muB": [0.0, 0.0, 0.0, 0.0, 0.0], "moment_of_the_cell_muB": 0.0, "work_function_eV": 4.06, "binding_within_the_cluster_lifted_off_and_frozen_eV": 6.62, "binding_of_that_frozen_cluster_to_the_slab_eV": 9.12, "distance_to_its_periodic_image_ang": 5.1, "atoms_from_its_middle_ang": ["Ag -1.00 2.85 -0.01", "Ag 1.47 1.45 -0.02", "Ag -0.95 0.00 0.06", "Ag 1.47 -1.45 -0.02", "Ag -1.00 -2.85 -0.01"], "nearest_slab_atoms_ang": ["W -0.18 -1.48 -2.23", "W -0.18 1.48 -2.23", "W 2.38 2.93 -2.29", "W 2.38 -2.93 -2.29", "W 2.42 0.00 -2.30", "W -2.71 2.91 -2.30", "W -2.71 -2.91 -2.30", "W -0.16 4.39 -2.29", "W -0.16 -4.39 -2.29", "W -2.71 0.00 -2.29"]}, "heaped": {"shape": "three-dimensional", "raised_atoms": 1, "distances_between_neighbours_ang": [2.7, 2.7, 2.78, 2.86, 2.86, 2.91, 2.91, 2.95], "each_atom's_nearest_in_the_slab_ang": ["W 4.64", "W 2.83, W 2.83, W 2.84", "W 2.80, W 2.82, W 2.83", "W 2.80, W 2.82, W 2.83", "W 2.75, W 2.89, W 2.89"], "heights_over_the_clean_slab's_highest_atom_but_H_ang": [4.4, 2.28, 2.25, 2.25, 2.3], "largest_move_of_a_slab_atom_but_H_ang": 0.06, "bader_charge_e": -0.94, "atoms'_Hirshfeld_moments_muB": [0.0, 0.0, 0.0, 0.0, 0.0], "moment_of_the_cell_muB": 0.0, "work_function_eV": 3.92, "binding_within_the_cluster_lifted_off_and_frozen_eV": 6.2, "binding_of_that_frozen_cluster_to_the_slab_eV": 8.89, "distance_to_its_periodic_image_ang": 5.1, "atoms_from_its_middle_ang": ["Ag 0.28 0.48 1.70", "Ag 1.18 2.04 -0.42", "Ag 1.20 -0.87 -0.45", "Ag -1.35 0.60 -0.45", "Ag -1.30 -2.26 -0.39"], "nearest_slab_atoms_ang": ["W -0.52 -0.90 -2.66", "W 2.04 -2.35 -2.69", "W -3.06 0.59 -2.69", "W 2.07 0.61 -2.69", "W -0.50 2.10 -2.69", "W 2.03 3.52 -2.69", "W -3.04 -2.32 -2.70", "W -0.49 -3.79 -2.70"]}}, "lone_adatom": {"binding_against_the_free_atom_eV": {"r²SCAN+rVV10": 3.11, "RPBE": 2.18, "PBEsol": 3.02}, "in_r²SCAN+rVV10": {"each_atom's_nearest_in_the_slab_ang": ["W 2.77, W 2.77, W 2.77"], "heights_over_the_clean_slab's_highest_atom_but_H_ang": [2.17], "largest_move_of_a_slab_atom_but_H_ang": 0.05, "bader_charge_e": -0.19, "atoms'_Hirshfeld_moments_muB": [0.0], "moment_of_the_cell_muB": 0.0, "work_function_eV": 4.34}}, "free_atom's_unpaired_electrons": {"r²SCAN+rVV10": 1.0, "RPBE": 1.0, "PBEsol": 1.0}, "bulk_metal_cohesive_energy_eV": {"r²SCAN+rVV10": 3.17, "RPBE": 2.02, "PBEsol": 3.09}, "clean_slab_in_r²SCAN+rVV10": {"work_function_eV": 5.18}, "other_runs": "Those of the lone adatom, the clean slab and the other references are in this pair's record of two atoms, and each smaller cluster's in its own.", "notes_on_the_results": {"doubts": ["With 4 Ag a learned potential gave a lower structure that came too near its periodic image, such as an endless chain, so a larger cell may hold a lower and longer shape."]}, "run_times": ["relaxations with a learned potential, and not DFT, 5 runs (89 atoms): 1 to 23 s each on one shared H100.", "search for a cluster's structures on the learned potential PET-MAD-S v1.6.0 (89 atoms): 361 s on 8 vCPUs (AMD EPYC).", "search for a cluster's structures on the learned potential PET-OMat-S v1.0.0 (89 atoms): 198 s on 8 vCPUs (Intel Xeon).", "r²SCAN+rVV10 points of a first look at a cluster, in the DFT code, 8 runs (89 atoms): 61 to 215 s each on 8 vCPUs (AMD EPYC, AMD EPYC 9755, Intel Xeon).", "r²SCAN+rVV10 points of a first look at a cluster (first steps chosen on PET-MAD-S v1.6.0, corrected to them), in the DFT code, 7 runs (89 atoms): 90 to 197 s each on 8 vCPUs (AMD EPYC, AMD EPYC 9755, Intel Xeon).", "r²SCAN+rVV10 points of a first look at a cluster (first steps chosen on PET-OMat-S v1.0.0, corrected to them), in the DFT code, 5 runs (89 atoms): 80 to 235 s each on 8 vCPUs (AMD EPYC, AMD EPYC 9755, Intel Xeon).", "r²SCAN+rVV10 points that relax a cluster, with the search for lower states, in the DFT code (89 atoms): 556 s on 16 vCPUs (Intel Xeon).", "r²SCAN+rVV10 points that relax a cluster, with the search for lower states (first steps chosen on PET-OMat-S v1.0.0, corrected to them), in the DFT code, 2 runs (89 atoms): 553 to 554 s each on 16 vCPUs (Intel Xeon).", "RPBE points that relax a cluster, with the search for lower states, in the DFT code (89 atoms): 439 s on 16 vCPUs (Intel Xeon).", "PBEsol points that relax a cluster, with the search for lower states, in the DFT code (89 atoms): 304 s on 16 vCPUs (AMD EPYC 9755).", "r²SCAN+rVV10 single points of a cluster lifted off its slab, with the search for lower states, in the DFT code, 2 runs (5 atoms): 83 to 152 s each on 8 vCPUs (Intel Xeon).", "RPBE points that relax a cluster, with the search for lower states (first steps chosen on PET-OMat-S v1.0.0, corrected to them), in the DFT code (89 atoms): 295 s on 16 vCPUs (AMD EPYC 9755).", "PBEsol points that relax a cluster, with the search for lower states (first steps chosen on PET-OMat-S v1.0.0, corrected to them), in the DFT code (89 atoms): 306 s on 16 vCPUs (Intel Xeon)."]}